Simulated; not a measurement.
{"material": "Pm-3m SrTiO₃(110) on R3m BaTiO₃(11-20)", "family": "junctions of semiconductors and insulators", "design": {"substrate": "BaTiO3 R3m", "film": "SrTiO3", "fit": 1}, "method": "One abrupt interface between two stoichiometric slabs in vacuum, at 0 K, with the film strained to the substrate. Indices are on the axes of each space group's standard setting. Each crystal was relaxed beforehand in r²SCAN+rVV10 in VASP. The learned potential PET-MAD ranked its faces and endings, and with D3 chose the arrangement, and but for magnetic metals and some other magnets set the film's thinning and inner displacements and each slab's far face, which DFT holds as they are. r²SCAN+rVV10 in our DFT code (PAW, 480 eV, dipole correction) relaxed up to 6 Å on each side of the interface, and the same atoms of each slab alone, for up to three pairs of endings. The values are those of the pair with the highest work of separation less the cost of its two cuts, which is the potential's less what the bare slabs gain in DFT. Band edges are those of the unstrained bulk crystals in HSE06, plus any spin–orbit shift from r²SCAN in VASP, lined up by the atoms' potentials in each slab's middle, and followed to the interface along any field there.", "check_against_measurements": {"summary": "The valence offsets were compared with published measurements on 103 pairs, whatever face was measured, and the conduction offsets on 40, many of them derived from measured gaps. They were 0.91 and 0.93 eV off (root mean square). Half of the valence offsets were within 0.38 eV, but 19 missed by over 1 eV, and the worst by 3.9 eV. Sorted afterwards, those with a face that is said to be made neutral by a partly filled plane, or with a warning of a field, did no better than predicting no change, and those with a gap of over 6 eV were about 1.2 eV off. The work and the dipole are unchecked. About a fifth of the library was added after this comparison: most of its magnets, ordered alloys and semimetals, every crystal of over 24 atoms, and those with Pr, Nd or a noble gas.", "properties": {"valence offset": {"bar": "missed, with a mean error in a change of 0.92 eV, against a bar of 0.35 and 1.76 for predicting no change", "least_change_taken_as_resolved": "0.95 eV"}, "conduction offset": {"bar": "missed, with a mean error in a change of 0.70 eV, against a bar of 0.35 and 1.42 for predicting no change", "least_change_taken_as_resolved": "0.95 eV"}}}, "warnings": ["Nothing tests how far the two crystals would react in time, or whether this interface could be grown. Other faces, endings or oxygen contents can give very different values."], "caution": "Some of these results are doubtful; see the notes after them.", "substrate": {"formula": "BaTiO3", "space_group": "R3m", "lattice_lengths_A": [5.654, 5.654, 6.944], "face": "(11-20)", "cells_in_the_ending": 1, "outer_planes_before_relaxing": "O, BaTiO at 1.4 Å, O₂ at 2.8 Å (the cut goes through a plane of O₂, and leaves it partly filled, with O)", "on_the_relaxed_bare_face": "each element's outermost atom lies at a depth of 0.0 Å for O, 1.0 Å for Ba and 1.2 Å for Ti", "hse06_gap_eV": 3.67, "r2scan_rvv10_gap_without_spin_orbit_coupling_eV": 2.6, "spin_orbit_coupling_included": true, "bare_ionisation_energy_eV": 7.01, "bare_electron_affinity_eV": 3.35}, "film": {"formula": "SrTiO3", "space_group": "Pm-3m", "lattice_lengths_A": [3.902, 3.902, 3.902], "face": "(110)", "cells_in_the_ending": 1, "outer_planes_before_relaxing": "O, SrTiO at 1.4 Å, O₂ at 2.8 Å (the cut goes through a plane of O₂, and leaves it partly filled, with O)", "on_the_relaxed_bare_face": "each element's outermost atom lies at a depth of 0.0 Å for O, 1.0 Å for Sr and 1.1 Å for Ti", "note": "The lattice lengths are the unstrained crystal's, and the bare levels the strained film's.", "hse06_gap_eV": 3.34, "r2scan_rvv10_gap_without_spin_orbit_coupling_eV": 2.27, "spin_orbit_coupling_included": true, "bare_ionisation_energy_eV": 6.99, "bare_electron_affinity_eV": 3.65}, "fit": "1 cell of SrTiO₃(110) on 1 of BaTiO₃(11-20), with [001] along [1-10-1], in 22.7 Å² and 70 atoms; the film is strained by +2.8% and +2.5% in the plane and −1.4% along its normal", "values": {"valence_offset_eV": 0.04, "conduction_offset_eV": -0.29, "work_of_separation_J_per_m2": 2.85, "shortest_distance_across_A": 2.05, "interface_dipole_eV": 0.01, "alignment": "between types I and II, as the two valence edges are nearly level"}, "standard_errors": {}, "definitions": {"valence_offset_eV": "The film's valence edge less the substrate's.", "conduction_offset_eV": "The film's conduction edge less the substrate's.", "work_of_separation_J_per_m2": "The energy to part the interface into two relaxed slabs, with the film still strained.", "shortest_distance_across_A": "The shortest distance between an atom of the substrate and one of the film.", "interface_dipole_eV": "How far joining raises the film's levels against the substrate's, from where a common vacuum level puts them."}, "search": ["the learned potential PET-MAD, with D3's dispersion, relaxed 32 placings, and has a work of separation of 2.92 J/m² for this one", "BaTiO₃ ends, before relaxing and in one cell of its face, in O, BaTiO at 1.4 Å, O₂ at 2.8 Å (the cut goes through a plane of O₂, and leaves it partly filled, with O)", "SrTiO₃ ends, before relaxing and in one cell of its face, in O, SrTiO at 1.4 Å, O₂ at 2.8 Å (the cut goes through a plane of O₂, and leaves it partly filled, with O)"], "other_endings": [], "bonding": "shortest distance across 2.05 Å (O–Ti, the film's atom first); contacts within 1.17 times their covalent radii and 0.7 Å of both atoms' shortest: O–Ti 4.4 per nm² at 2.05 Å, Ti–O 4.4 per nm² at 2.07 Å, Sr–O 8.8 per nm² at 2.69–2.72 Å, O–Ba 4.4 per nm² at 2.83 Å", "structure": {"cell_A": [[4.002, 0.0, 0.0], [0.015, 5.664, 0.0], [0.0, 0.0, 51.84]], "symbols": "O Ba Ti O O O Ba Ti O O O Ba Ti O O O Ba Ti O O O Ba Ti O O O Ba Ti O O O Ba Ti O O O Sr Ti O O O Sr Ti O O O Sr Ti O O O Sr Ti O O O Sr Ti O O O Sr Ti O O O Sr Ti O O", "substrate_atoms": 35, "positions_from_the_learned_potential_A": [[1.98, 4.23, 6.79], [4.0, 5.64, 7.82], [2.0, 3.03, 8.04], [3.96, 2.67, 7.96], [1.97, 4.16, 9.46], [1.96, 1.24, 9.3], [4.01, 2.82, 10.82], [2.06, 0.08, 10.76], [3.94, 5.61, 10.77], [1.96, 1.34, 12.18], [1.97, 4.17, 12.22], [4.01, 5.66, 13.61], [2.05, 2.89, 13.61], [3.94, 2.77, 13.61], [1.97, 4.17, 15.01], [1.96, 1.34, 15.05], [4.01, 2.83, 16.44], [2.04, 0.05, 16.44], [3.95, 5.6, 16.44], [1.96, 1.34, 17.84], [1.97, 4.17, 17.87], [4.01, 5.66, 19.27], [2.05, 2.89, 19.27], [3.94, 2.77, 19.27], [1.97, 4.15, 20.66], [1.96, 1.32, 20.7], [0.01, 2.83, 22.1], [2.05, 0.06, 22.09], [3.94, 5.59, 22.1], [1.96, 1.33, 23.48], [1.97, 4.15, 23.54], [0.02, 5.66, 24.91], [2.06, 2.88, 24.94], [3.93, 2.77, 24.97], [1.96, 4.15, 26.32], [1.97, 1.66, 45.05], [3.97, 2.89, 44.0], [1.96, 0.27, 44.01], [3.98, 5.51, 44.07], [1.98, 3.98, 42.81], [1.97, 1.19, 42.47], [3.96, 0.04, 41.26], [1.96, 2.89, 41.3], [3.98, 2.81, 41.28], [1.97, 1.41, 39.93], [1.98, 4.24, 39.93], [3.98, 2.82, 38.57], [1.98, 5.65, 38.57], [3.98, 5.65, 38.57], [1.98, 4.24, 37.21], [1.97, 1.41, 37.21], [3.98, 5.65, 35.85], [1.98, 2.82, 35.85], [3.98, 2.82, 35.85], [1.97, 1.41, 34.49], [1.98, 4.24, 34.49], [3.98, 2.82, 33.13], [1.98, 5.65, 33.13], [3.98, 5.65, 33.13], [1.96, 4.2, 31.78], [1.95, 1.36, 31.76], [0.02, 0.02, 30.43], [2.06, 2.85, 30.41], [3.93, 2.78, 30.42], [1.93, 1.35, 29.06], [1.94, 4.17, 29.05], [0.04, 2.86, 27.68], [2.05, 0.05, 27.71], [3.93, 5.6, 27.74], [1.95, 1.35, 26.34]], "relaxed_positions_A": [[1.98, 4.23, 6.79], [4.0, 5.64, 7.82], [2.0, 3.03, 8.04], [3.96, 2.67, 7.96], [1.97, 4.16, 9.46], [1.96, 1.24, 9.3], [4.01, 2.82, 10.82], [2.06, 0.08, 10.76], [3.94, 5.61, 10.77], [1.96, 1.34, 12.18], [1.97, 4.17, 12.22], [4.01, 5.66, 13.61], [2.05, 2.89, 13.61], [3.94, 2.77, 13.61], [1.97, 4.17, 15.01], [1.96, 1.34, 15.05], [4.01, 2.83, 16.44], [2.04, 0.05, 16.44], [3.95, 5.6, 16.44], [1.96, 1.34, 17.84], [1.97, 4.17, 17.87], [4.01, 5.66, 19.27], [2.05, 2.89, 19.27], [3.94, 2.77, 19.27], [1.97, 4.16, 20.66], [1.96, 1.33, 20.7], [0.01, 2.82, 22.1], [2.05, 0.05, 22.1], [3.94, 5.6, 22.09], [1.96, 1.33, 23.49], [1.97, 4.16, 23.53], [0.02, 5.65, 24.9], [2.06, 2.87, 24.94], [3.93, 2.78, 24.96], [1.95, 4.16, 26.32], [1.97, 1.66, 45.04], [3.97, 2.89, 43.99], [1.96, 0.27, 44.0], [3.98, 5.5, 44.06], [1.98, 3.98, 42.8], [1.97, 1.19, 42.47], [3.96, 0.04, 41.25], [1.96, 2.89, 41.29], [3.98, 2.81, 41.28], [1.97, 1.4, 39.92], [1.98, 4.24, 39.92], [3.98, 2.82, 38.56], [1.98, 5.65, 38.56], [3.98, 5.65, 38.56], [1.98, 4.24, 37.2], [1.97, 1.4, 37.2], [3.98, 5.65, 35.84], [1.98, 2.82, 35.84], [3.98, 2.82, 35.84], [1.97, 1.4, 34.48], [1.98, 4.24, 34.48], [3.98, 2.82, 33.12], [1.98, 5.65, 33.12], [3.98, 5.65, 33.12], [1.96, 4.21, 31.77], [1.95, 1.37, 31.76], [0.02, 0.01, 30.42], [2.06, 2.84, 30.4], [3.93, 2.79, 30.41], [1.93, 1.36, 29.05], [1.94, 4.18, 29.04], [0.04, 2.85, 27.67], [2.05, 0.03, 27.7], [3.93, 5.61, 27.73], [1.94, 1.36, 26.33]], "largest_force_eV_per_A": 0.06}, "notes_on_the_results": {"warnings": ["BaTiO₃'s bare levels, and so the dipole, are those of its partly filled plane, and may be far from a real surface's. So may the line-up, where the crystals hardly bond.", "SrTiO₃'s bare levels, and so the dipole, are those of its partly filled plane, and may be far from a real surface's. So may the line-up, where the crystals hardly bond."]}, "run_times": ["structure search with the learned potential PET-MAD and D3 (70 atoms): 176 s on 16 vCPUs (AMD EPYC).", "r²SCAN+rVV10 potentials and edges of a bulk crystal in our DFT code, 2 runs (5 atoms): 4 to 8 s each on 16 vCPUs (AMD EPYC, Intel Xeon).", "HSE06 band edges of a bulk crystal in our DFT code, 2 runs (5 atoms): 5 to 6 s each on 16 vCPUs (AMD EPYC, Intel Xeon).", "r²SCAN+rVV10 relaxation of a slab in our DFT code, 3 runs (35 to 70 atoms): 39 to 78 s each on 16 vCPUs (AMD EPYC, Intel Xeon).", "r²SCAN+rVV10 single point of a slab in our DFT code, 3 runs (35 to 70 atoms): 17 to 60 s each on 16 vCPUs (AMD EPYC)."]}